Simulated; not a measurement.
{"film": "amorphous In–Ga–Zn oxide (In:Ga:Zn = 10:1:1)", "defect": "an oxygen vacancy", "series": "Oxygen vacancies in amorphous In–Ga–Zn oxide (In:Ga:Zn = 10:1:1), from site to site", "method": "Plane-wave PAW DFT in our DFT code, at the one k-point (¼, ¼, ¼) and at the film's own fixed lattice. r²SCAN found the structures, with the middle of a smooth cutoff at 330 eV in the searches and then at 540 eV. HSE06, DD-PBE0 and HISS are single points at those structures, at 510 eV. DD-PBE0 has 1/ε∞ = 0.25 of exact exchange, by the film's calculated ε∞, and HISS is a double range-separated hybrid. An even number of electrons was relaxed without spin, and then tested for a lower magnetic state in r²SCAN, but in the hybrids only at saddles with a narrow gap. \"HSE06, relaxed\" is no single point, but has each structure converged again in HSE06. At each charge DFT relaxed starting structures about the site, and for a full shell that stayed there a learned potential proposed more. The lowest form at the site was taken, which needn't be the lowest in the cell. Where hops were searched, it then settled, step by step, into any lower minimum that it reaches with its electrons kept, either over less than 0.2 eV or, if that minimum is no hop away, by a way no higher than its lowest hop. Values are for the settled form unless they say otherwise. A vacancy lies at that O site of the perfect film which is left over when all O are matched to those by the least movement, so it can move while trapped electrons stay on some of the same metals. An ionised one often settles at another site, and its main level then includes that move. Annealing, which wasn't done, would let an ionised one find lower sites and the glass close up further about it, and so raise its levels. A hop moves an O or H by over 1.5 Å to another site, or changes what an H is bonded to. It keeps any trapped electrons at every minimum and saddle on its way, and in r²SCAN has a barrier back of at least 0.15 eV. Its barrier is r²SCAN's highest saddle over the start, with no zero-point energy or correction for images. Where it has several, those within 0.1 eV of that one were tested too, and some lower ones, as where its prefactor is large. Its rate adds the waiting time over any of them that lengthens the wait by a quarter or more in some method. An untested one may still be the slowest. A rate is along that one way, and counts no time in any minimum but the start. A hop's end may fall further. A single hop may be undone, so these aren't the activation energies of diffusion. Climbing-image nudged elastic bands (NEBs) ran towards the likeliest neighbouring minima. A saddle was sought at each hump, and any that converged was relaxed down both sides, until saddles, or NEBs with no hump, joined the two ends, or a few rounds had run. The lowest hops found are given, with each sort of end in turn. Rates are from harmonic transition-state theory with quantum modes and no thermal expansion, times Skodje and Truhlar's tunnelling factor for a parabolic barrier. A prefactor is one saddle's rate divided by exp(−barrier/kT), so it includes the zero-point energy, which the barrier leaves out. Every method's rate has r²SCAN's prefactor, in which any other mode within 15 cm⁻¹ of zero counts as 15. The modes are the whole cell's, at the lower cutoff. Structures and charges are r²SCAN's. In, Ga and Zn count as bonded to O within 2.65, 2.35 and 2.5 Å, and to H within 2.45, 2.2 and 2.25. A bond to O is broken or made if it passes that by 0.15 Å on both sides. Coordinates are in Å from the O, the vacant site, the H or the middle of two H.", "film's_making": "The film is modelled by 7 cubic, periodic and stoichiometric cells of 177 atoms, with no surface and no hydrogen of their own. A learned potential cooled each from a melt, at 30 K/ps from 1,900 to 700 K, at no pressure. Most compositions were cooled more slowly, but those like this one then tend to crystallise. 1 more of this film's cells was dropped for beginning to crystallise. r²SCAN relaxed the cells to zero pressure, though a cube keeps a shear stress of about 1 GPa, and aged them: it put a vacancy (neutral, and +2) or a proton at each O, or a hydride beside each metal atom, relaxed, undid that and relaxed again, and kept any form that was over 0.04 eV lower with no O–O or metal–metal bond. A wider search can still find lower ones. A sputtered or ALD film isn't made so, and its structure may differ.", "known_errors": "At 34 sites r²SCAN's search was repeated with twice the effort and another seed. Of their 50 lowest barriers, 37 stayed within 0.05 eV. The rest moved by a median of 24%, and three several-fold, mostly as the defect began in another form. At the full cutoff and with opposite finite differences, 12 hops' r²SCAN prefactors moved by 0.08 of a decade (root mean square; 20%), but the harmonic approximation itself wasn't tested. Converged again in cells eight times as large, in r²SCAN at the lower cutoff, 61 barriers moved by 0.10 eV (root mean square; 12% of their mean), and most where the defect rearranges the film widely. Nine more had saddles whose filled level lay over r²SCAN's conduction edge or within 0.3 eV of it, and at least four of those ionised. Even with their electrons kept at the defect, the nine fell by 25% on average (17% in HSE06 at those structures), and two by over 75%. At the same structures, 31 r²SCAN barriers differed in VASP by 0.05 eV (root mean square; 6%). Against the RPA at the same structures, 36 barriers of defects with H were on average 12% lower in r²SCAN, and 7 to 8% in HSE06 and DD-PBE0, while HISS's scattered by 12%. For 24 of bare vacancies, the root mean square difference was 5% in HSE06 and DD-PBE0, 10% in r²SCAN and 14% in HISS. ", "lab_check": "We found no measured barrier or rate that is known to be this defect's, so these values are unchecked. Models of films' anneals and transistors' drift that were built on like calculations have missed their tests against measurements.", "cell": {"atoms": "In60 Ga6 Zn6 O105", "side_Å": 13.31, "film's_density_g/cm³": 6.57}, "site": "cell 2, site 75 (In2Ga), an O that was chosen at random, apart from its cell's others", "charges": [{"charge": "+2", "start": {"vacant_O_site_in_the_perfect_film": {"its_metals_(and_how_many_O_each_has)": "Ga at 1.88 Å (5 O), In at 2.05 Å (6 O), In at 2.08 Å (6 O)", "Bader_charge_e": -1.29, "electron's_potential_energy_over_the_mean_at_O_eV": 0.05}}, "search": "14 relaxations at neighbouring places, 26 NEBs and 33 saddles", "hops": [{"hop": "the vacancy moves", "saddles_on_the_way": 3, "at_the_highest": "a rearrangement on the way", "film's_change": {"furthest_move": "O by 2.53 Å", "move_over_0.5_Å": "9 O, 2 In and 1 Zn", "bonds_broken": "8 In–O and 1 Zn–O", "bonds_made": "6 In–O, 1 Ga–O and 2 Zn–O"}, "saddle": {"its_unstable_mode_moves_most": "In", "moving_O's_metals": "In at 2.09 Å (6 O), In at 2.16 Å (6 O), In at 2.16 Å (6 O)", "atoms_within_3.5_Å_of_the_moving_O_xyz": "O 0.00 0.00 0.00; In 1.09 1.10 1.41; In 0.82 0.72 -1.86; In -2.14 0.09 0.30; In 1.35 -2.24 0.87; O 2.45 -0.63 1.39; O -1.81 -1.22 1.93; O 2.42 1.53 -0.65; O -2.46 1.09 -1.57; O 2.26 -1.09 -1.86; O 0.23 3.00 0.86; O 0.40 -3.09 -0.63; O -0.34 -0.59 -3.11; O -2.54 -1.79 -1.06; O -2.26 1.59 1.82; O 0.44 0.60 3.37", "imaginary_wavenumber_cm⁻¹": 82}, "end": {"metals_about_the_emptied_site": "In3Ga"}, "end_over_the_start_eV": {"r²SCAN": -0.38, "HSE06": -0.41, "DD-PBE0": -0.41, "HISS": -0.36, "HSE06, relaxed": -0.41}, "barrier_eV": {"r²SCAN": 0.75, "HSE06": 0.87, "DD-PBE0": 0.88, "HISS": 1.09, "HSE06, relaxed": 0.85}, "barrier's_range_across_methods": {"eV": 0.34, "percent_of_their_mean": 38}, "zero-point_change_eV": -0.05, "other_saddles_that_slow_it": [{"over_r²SCAN's_highest_eV": {"r²SCAN": 0.0, "HSE06": 0.05, "DD-PBE0": 0.04, "HISS": 0.07}, "imaginary_wavenumber_cm⁻¹": 131, "zero-point_change_eV": -0.07, "prefactor_THz": {"100 °C": 170.0, "250 °C": 140.0, "400 °C": 120.0}}], "rates": {"100 °C": {"prefactor_THz": 45.0, "log10_of_the_rate_per_second": {"r²SCAN": 3.4, "HSE06": 1.5, "DD-PBE0": 1.5, "HISS": -1.6, "HSE06, relaxed": 1.9}, "range_in_decades": 4.9}, "250 °C": {"prefactor_THz": 37.0, "log10_of_the_rate_per_second": {"r²SCAN": 6.2, "HSE06": 4.9, "DD-PBE0": 4.9, "HISS": 2.7, "HSE06, relaxed": 5.2}, "range_in_decades": 3.5}, "400 °C": {"prefactor_THz": 35.0, "log10_of_the_rate_per_second": {"r²SCAN": 7.8, "HSE06": 6.8, "DD-PBE0": 6.8, "HISS": 5.1, "HSE06, relaxed": 7.0}, "range_in_decades": 2.7}}, "notes": ["Its rates count the other saddle given too, while the barrier and the prefactor beside them are those of r²SCAN's highest alone. A height over it is from single points at both saddles, as the search left them, with spin tested only at a narrow gap. Relaxed HSE06 takes HSE06's."]}, {"hop": "the vacancy moves", "saddles_on_the_way": 2, "film's_change": {"furthest_move": "O by 1.81 Å", "move_over_0.5_Å": "2 O, 1 In and 1 Zn", "bonds_broken": "3 In–O and 1 Zn–O", "bonds_made": "3 In–O, 1 Ga–O and 1 Zn–O"}, "saddle": {"its_unstable_mode_moves_most": "O", "moving_O's_metals": "Ga at 1.78 Å (4 O), In at 1.99 Å (5 O)", "atoms_within_3.5_Å_of_the_moving_O_xyz": "O 0.00 0.00 0.00; Ga -0.08 1.59 -0.79; In -0.29 -1.82 -0.76; O 0.73 -2.37 1.33; O -0.77 2.78 0.39; O 1.47 1.95 -1.72; Zn -0.34 -1.36 2.65; In -2.19 1.45 1.47; O -1.42 1.70 -2.12; O -1.25 0.32 2.84; O -1.60 -1.23 -2.44; O 1.80 2.05 1.72; Zn 0.61 1.16 3.03; In 2.51 0.23 -2.13; O -1.56 -3.07 0.23", "imaginary_wavenumber_cm⁻¹": 129}, "end": {"metals_about_the_emptied_site": "In3Ga"}, "end_over_the_start_eV": {"r²SCAN": 0.12, "HSE06": 0.07, "DD-PBE0": 0.07, "HISS": 0.06, "HSE06, relaxed": 0.06}, "barrier_eV": {"r²SCAN": 0.77, "HSE06": 0.75, "DD-PBE0": 0.76, "HISS": 0.81, "HSE06, relaxed": 0.75}, "barrier's_range_across_methods": {"eV": 0.07, "percent_of_their_mean": 9}, "zero-point_change_eV": -0.01, "other_saddles_that_slow_it": [{"over_r²SCAN's_highest_eV": {"r²SCAN": -0.01, "HSE06": 0.12, "DD-PBE0": 0.12, "HISS": 0.28}, "imaginary_wavenumber_cm⁻¹": 82, "zero-point_change_eV": -0.05, "prefactor_THz": {"100 °C": 45.0, "250 °C": 37.0, "400 °C": 35.0}}], "rates": {"100 °C": {"prefactor_THz": 16.0, "log10_of_the_rate_per_second": {"r²SCAN": 2.7, "HSE06": 1.8, "DD-PBE0": 1.8, "HISS": -1.1, "HSE06, relaxed": 1.9}, "range_in_decades": 3.8}, "250 °C": {"prefactor_THz": 16.0, "log10_of_the_rate_per_second": {"r²SCAN": 5.7, "HSE06": 5.1, "DD-PBE0": 5.1, "HISS": 3.0, "HSE06, relaxed": 5.1}, "range_in_decades": 2.6}, "400 °C": {"prefactor_THz": 16.0, "log10_of_the_rate_per_second": {"r²SCAN": 7.3, "HSE06": 6.9, "DD-PBE0": 6.9, "HISS": 5.4, "HSE06, relaxed": 6.9}, "range_in_decades": 2.0}}, "notes": ["Its rates count the other saddle given too, while the barrier and the prefactor beside them are those of r²SCAN's highest alone. A height over it is from single points at both saddles, as the search left them, with spin tested only at a narrow gap. Relaxed HSE06 takes HSE06's."]}, {"hop": "the vacancy moves", "saddles_on_the_way": 3, "film's_change": {"furthest_move": "O by 2.77 Å", "move_over_0.5_Å": "10 O, 1 In and 1 Zn", "bonds_broken": "8 In–O and 2 Zn–O", "bonds_made": "5 In–O, 2 Ga–O and 3 Zn–O"}, "saddle": {"its_unstable_mode_moves_most": "O", "moving_O's_metals": "In at 2.03 Å (5 O), In at 2.14 Å (5 O), In at 2.21 Å (5 O)", "atoms_within_3.5_Å_of_the_moving_O_xyz": "O 0.00 0.00 0.00; In 1.01 0.07 1.76; In -1.90 0.22 -0.96; In 1.15 -1.45 -1.21; O -0.99 -1.54 -1.66; O 2.55 -1.12 0.49; O 1.91 0.27 -2.07; O -2.73 -0.66 0.76; In -1.55 -2.33 0.80; O -0.49 1.20 2.77; O 2.56 1.40 1.47; O -2.63 2.08 -0.39; In 0.98 2.08 -2.53; Zn -2.46 0.48 2.37", "imaginary_wavenumber_cm⁻¹": 121}, "end": {"metals_about_the_emptied_site": "In4"}, "end_over_the_start_eV": {"r²SCAN": -0.17, "HSE06": -0.22, "DD-PBE0": -0.21, "HISS": -0.09, "HSE06, relaxed": -0.22}, "barrier_eV": {"r²SCAN": 1.32, "HSE06": 1.33, "DD-PBE0": 1.34, "HISS": 1.52, "HSE06, relaxed": 1.33}, "barrier's_range_across_methods": {"eV": 0.2, "percent_of_their_mean": 15}, "zero-point_change_eV": -0.03, "rates": {"100 °C": {"prefactor_THz": 11.0, "log10_of_the_rate_per_second": {"r²SCAN": -4.8, "HSE06": -5.0, "DD-PBE0": -5.1, "HISS": -7.5, "HSE06, relaxed": -4.9}, "range_in_decades": 2.7}, "250 °C": {"prefactor_THz": 10.0, "log10_of_the_rate_per_second": {"r²SCAN": 0.3, "HSE06": 0.2, "DD-PBE0": 0.1, "HISS": -1.7, "HSE06, relaxed": 0.2}, "range_in_decades": 1.9}, "400 °C": {"prefactor_THz": 9.8, "log10_of_the_rate_per_second": {"r²SCAN": 3.1, "HSE06": 3.0, "DD-PBE0": 2.9, "HISS": 1.6, "HSE06, relaxed": 3.1}, "range_in_decades": 1.5}}}]}, {"charge": "0", "start": {"vacant_O_site_in_the_perfect_film": {"its_metals_(and_how_many_O_each_has)": "Ga at 1.88 Å (5 O), In at 2.05 Å (6 O), In at 2.08 Å (6 O)", "Bader_charge_e": -1.29, "electron's_potential_energy_over_the_mean_at_O_eV": 0.05}, "trapped_electrons": {"of_the_highest_filled_level": "In with 5 O has 20% (and gains 0.64 e), In with 4 O has 13% (and gains 0.39 e)", "closest_of_those_metals": "In–In at 2.90 Å, against 3.69 in the perfect film"}}, "search": "15 relaxations at neighbouring places, 15 NEBs and 16 saddles", "ionising": "It can give electrons to the conduction band. In r²SCAN the lowest such way found has its top 0.39 eV over the start. That is only an upper bound, and has no rate, since the band lies well over its true edge at this k-point. That way is lower than any hop that was found at this charge, so in r²SCAN it would probably ionise first.", "hops": [{"hop": "the vacancy moves", "saddles_on_the_way": 2, "film's_change": {"furthest_move": "O by 3.28 Å", "move_over_0.5_Å": "5 O, 1 In and 1 Ga", "bonds_broken": "6 In–O and 1 Ga–O", "bonds_made": "4 In–O, 1 Ga–O and 1 Zn–O"}, "saddle": {"its_unstable_mode_moves_most": "O", "moving_O's_metals": "In at 2.13 Å (5 O), In at 2.18 Å (5 O), In at 2.47 Å (7 O)", "atoms_within_3.5_Å_of_the_moving_O_xyz": "O 0.00 0.00 0.00; In -0.26 0.04 -2.12; In 0.83 1.20 1.61; In 2.10 -1.30 -0.12; O 1.42 -0.85 1.97; O 0.80 -1.74 -1.83; In -0.32 -2.00 1.93; O -1.42 1.78 -1.79; Ga 2.22 1.78 -1.17; O -0.84 2.15 2.26; O 1.70 2.72 0.39; O 0.94 -3.10 0.57; Ga -2.93 1.44 -0.80", "imaginary_wavenumber_cm⁻¹": 137}, "end": {"trapped_electrons": {"of_the_highest_filled_level": "Ga with 3 O has 30% (and gains 0.89 e), In with 5 O has 6% (and gains 0.16 e)", "closest_of_those_metals": "Ga–In at 3.13 Å, against 3.48 in the perfect film"}, "metals_about_the_emptied_site": "In3Ga"}, "end_over_the_start_eV": {"r²SCAN": 1.0, "HSE06": 1.01, "DD-PBE0": 1.01, "HISS": 1.12, "HSE06, relaxed": 1.04}, "barrier_eV": {"r²SCAN": 3.23, "HSE06": 3.42, "DD-PBE0": 3.46, "HISS": 3.8, "HSE06, relaxed": 3.44}, "barrier's_range_across_methods": {"eV": 0.58, "percent_of_their_mean": 17}, "zero-point_change_eV": -0.06, "rates": {"100 °C": {"prefactor_THz": 110.0, "log10_of_the_rate_per_second": {"DD-PBE0": -32.6, "HISS": -37.3}, "range_in_decades": 4.7}, "250 °C": {"prefactor_THz": 88.0, "log10_of_the_rate_per_second": {"DD-PBE0": -19.3, "HISS": -22.7}, "range_in_decades": 3.4}, "400 °C": {"prefactor_THz": 81.0, "log10_of_the_rate_per_second": {"DD-PBE0": -12.0, "HISS": -14.6}, "range_in_decades": 2.6}}, "notes": ["At the saddle, in r²SCAN, HSE06 and relaxed HSE06, the highest filled level lies over the conduction edge or within 0.3 eV of it, so in a larger cell the band may take its electrons."]}], "notes": ["At the start, in r²SCAN, the highest filled level lies over the conduction edge or within 0.3 eV of it, so in a larger cell the band may take its electrons."]}], "note_on_the_runs": "A run of rough relaxations has up to four, with the time of all and the steps of the longest.", "run_times": ["rough r²SCAN relaxations of a search, in our DFT code, 8 runs (176 atoms): 208 to 501 s each on 8 vCPUs (AMD EPYC).", "rough r²SCAN bands, with their saddles and descents, in our DFT code, 41 runs (176 atoms): 183 to 2,542 s each on 8 vCPUs (AMD EPYC, Intel Xeon).", "r²SCAN saddle search and single point, in our DFT code, 5 runs (176 atoms): 388 to 678 s each on 8 vCPUs (AMD EPYC).", "single points in HSE06, DD-PBE0, HISS, with the search for lower states, in our DFT code, 8 runs (176 atoms): 38 to 116 s each on one H200.", "HSE06 saddle search and single point, in our DFT code, 4 runs (176 atoms): 32 to 41 s each on one H200.", "r²SCAN relaxation and single point, in our DFT code, 4 runs (176 atoms): 236 to 414 s each on 8 vCPUs (AMD EPYC).", "HSE06 relaxation and single point, in our DFT code, 4 runs (176 atoms): 21 to 22 s each on one H200.", "the whole cell's rough r²SCAN force constants, by finite differences, in our DFT code, 6 runs (176 atoms): 191 to 220 s each on one H200.", "the whole cell's rough r²SCAN force constants, by finite differences, in our DFT code (176 atoms): 225 s on one H100.", "single points in r²SCAN, HSE06, DD-PBE0, HISS, with the search for lower states, in our DFT code, 3 runs (176 atoms): 45 s each on one H100."]}